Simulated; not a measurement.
{"property": "nucleation of a metal on a surface: a small cluster, flat against heaped", "metal": "Rh", "atoms": 2, "substrate": "bare RuO₂(110)", "series": ["Rh clusters on bare RuO₂(110), by the number of atoms", "Clusters of 2 atoms on bare RuO₂(110), by the metal", "Clusters of 2 Rh atoms, by the substrate"], "slab": "The slab was cut from the bulk crystal, with 3 trilayers. The lowest is held at the bulk's places. Its cell has 108 atoms. This slab's lowest state is magnetic in r²SCAN+rVV10, and more weakly so in RPBE, which wasn't checked against a measurement.", "method": "Plane-wave PAW DFT, with a dipole correction, a 3×3 k-mesh and 0.15 eV of Gaussian smearing, from which the energies are extrapolated to none. PBEsol (cutoff 510 eV) chose the structures. r²SCAN+rVV10 (570 eV) and RPBE (510 eV) relaxed those again wherever they give a value, with no wider search. All are on r²SCAN+rVV10's lattice. In the DFT code each final energy had a search for lower electronic states with collinear spins, which doesn't try every magnetic order. There is no spin–orbit, zero-point or thermal term, and no vibrations were calculated. The free atom is in each method's lowest state, which needn't be the real atom's.", "search": "The learned potentials PET-MAD-S v1.6.0 and PET-OMat-S v1.0.0 (with D3) and a third one relaxed 350 random, grown and altered starts, and any that split or came within 4.3 Å of its periodic image was dropped. PBEsol at 450 eV on a 2×2 k-mesh shifted off Γ began to relax 10 of their low structures, and went on with 6, of which 3 had the full settings. A potential also chose some of the relaxations' steps, but every structure here ends on DFT's own forces (at most 0.06 eV/Å, or 0.08 in the other relaxed methods).", "definitions": "A cluster is heaped if an atom sits on top of others, or stands over 1.2 Å above one and clearly further from the slab, so an upright one counts. Any other is called flat, and can be tilted, puckered or even three-dimensional. Either may be a saddle. One under which a bond of the slab has parted counts apart, as reacted. Reactions, alloying and defects weren't searched for. But for their difference, the energies are of the lower of flat and heaped, and a positive binding is a gain.", "known_errors": "This method missed our own marks against measurements. In r²SCAN+rVV10, dimers' binding on metals had a median error of 47% (0.09 eV; always guessing the measured median gives 34%), too strong in 6 of 14, with the right sign in 10 of 11 changes over 0.1 eV. Lone atoms' binding, nearly all on metals, had a median error of 26% (0.53 eV; always guessing the measured median gives 15%), too strong in 21 of 26, with the right sign in 48 of 62 changes over 0.1 eV. Whether the flat cluster of six is the lower gave the observed wetting in 50 of 59 pairs, and wrongly said 'wets' in 9 and 'does not wet' in 0, while guessing that metals alone are wetted gets 50. No nitride, silica or passivated face was among these. A search of twice the effort from another seed, on 25 random pairs of this sort, ended over 0.1 eV lower for 8 of 129 structures and as much higher for 1 (by at most 1.2 eV, or 11% of that one's binding against free atoms). It found 6 forms that the first hadn't, and missed 3. With a denser mesh (and a metal one layer thicker) or a wider sheet, the binding per atom of 12 clusters of four against free atoms moved by at most 0.09 eV (2%). Heaped less flat moved by at most 0.11 eV (10% of its mean size), but for one case whose new search missed the lowest heap, by 2.0 eV.", "doubts": ["Some of these results are doubtful; see the notes after them."], "energies_eV": {"heaped less flat, for the whole cluster (positive if flat is lower)": {"PBEsol": 2.41, "r²SCAN+rVV10": 2.34, "RPBE": 1.3}, "binding per atom, against lone adatoms": {"PBEsol": 0.58, "r²SCAN+rVV10": 0.47, "RPBE": 0.46}, "binding of the last atom, against a lone adatom": {"PBEsol": 1.16, "r²SCAN+rVV10": 0.93, "RPBE": 0.91}, "energy per atom over the bulk metal": {"PBEsol": 2.11, "r²SCAN+rVV10": 2.08, "RPBE": 2.01}, "binding per atom, against free atoms": {"PBEsol": 4.56, "r²SCAN+rVV10": 3.71, "RPBE": 2.98}}, "agreement_on_the_sign": {"heaped less flat, for the whole cluster (positive if flat is lower)": "all 3 methods agree", "binding per atom, against lone adatoms": "all 3 methods agree"}, "structures_in_PBEsol": {"surface_cell_ang": [[11.25, 0.0], [-4.16, 10.45]], "flat": {"shape": "a line", "raised_atoms": 0, "distances_between_neighbours_ang": [2.54], "each_atom's_nearest_in_the_slab_ang": ["O 1.92, O 2.09", "O 1.92, O 2.09"], "heights_over_the_clean_slab's_highest_atom_but_H_ang": [0.58, 0.58], "largest_move_of_a_slab_atom_but_H_ang": 0.24, "bader_charge_e": 0.92, "atoms'_Hirshfeld_moments_muB": [0.0, 0.0], "moment_of_the_cell_muB": 3.7, "work_function_eV": 4.88, "binding_within_the_cluster_lifted_off_and_frozen_eV": 3.08, "binding_of_that_frozen_cluster_to_the_slab_eV": 6.04, "distance_to_its_periodic_image_ang": 10.0, "atoms_from_its_middle_ang": ["Rh -0.71 -1.05 0.00", "Rh 0.71 1.05 0.00"], "nearest_slab_atoms_ang": ["O -1.13 -0.71 -1.84", "O 0.25 1.31 -1.84", "O -0.85 -3.11 -0.36", "O 2.58 1.94 -0.36", "Ru 0.93 -0.63 -1.87", "Ru -2.23 -2.39 -1.70", "Ru 1.40 2.96 -1.70", "O -3.49 -1.45 -0.57", "O 0.06 3.78 -0.57", "Ru -1.74 1.18 -1.83", "O 1.52 -2.47 -1.74", "O 2.85 -0.49 -1.74"]}, "heaped": {"shape": "a line", "raised_atoms": 1, "distances_between_neighbours_ang": [2.19], "each_atom's_nearest_in_the_slab_ang": ["O 3.71", "O 1.95, O 1.95"], "heights_over_the_clean_slab's_highest_atom_but_H_ang": [3.5, 1.31], "largest_move_of_a_slab_atom_but_H_ang": 0.1, "bader_charge_e": 0.6, "atoms'_Hirshfeld_moments_muB": [1.5, 0.6], "moment_of_the_cell_muB": 7.3, "work_function_eV": 4.7, "binding_within_the_cluster_lifted_off_and_frozen_eV": 3.88, "binding_of_that_frozen_cluster_to_the_slab_eV": 2.83, "distance_to_its_periodic_image_ang": 11.3, "atoms_from_its_middle_ang": ["Rh -0.01 0.03 1.10", "Rh 0.01 -0.03 -1.10"], "nearest_slab_atoms_ang": ["O -1.26 0.82 -2.30", "O 1.28 -0.90 -2.30", "Ru 0.01 -0.04 -3.56", "O 1.10 1.58 -3.59", "O -1.09 -1.66 -3.59"]}}, "lone_adatom": {"binding_against_the_free_atom_eV": {"PBEsol": 3.98, "r²SCAN+rVV10": 3.25, "RPBE": 2.52}, "in_PBEsol": {"each_atom's_nearest_in_the_slab_ang": ["O 1.95, O 1.99"], "heights_over_the_clean_slab's_highest_atom_but_H_ang": [0.55], "largest_move_of_a_slab_atom_but_H_ang": 0.24, "bader_charge_e": 0.54, "atoms'_Hirshfeld_moments_muB": [0.0], "moment_of_the_cell_muB": 2.2, "work_function_eV": 5.0}}, "free_atom's_unpaired_electrons": {"PBEsol": 3.0, "r²SCAN+rVV10": 3.0, "RPBE": 3.0}, "bulk_metal_cohesive_energy_eV": {"PBEsol": 6.67, "r²SCAN+rVV10": 5.79, "RPBE": 4.99}, "clean_slab_in_PBEsol": {"work_function_eV": 5.39}, "notes_on_the_results": {"doubts": ["Under the lone adatom, the slab's own moment changed by -4 μB in PBEsol.", "The lone adatom is only metastable. A separate search found one that stretches or opens a bond of the surface, and is more strongly bound by 0.24 eV in RPBE (9% of its binding).", "The clean slab is magnetic in PBEsol, r²SCAN+rVV10 and RPBE, which may be an artefact, and the energies there include whatever of that magnetism the metal quenches."]}, "run_times": ["relaxations with a learned potential, and not DFT, 5 runs (109 to 110 atoms): 1 to 14 s each on one shared H100.", "search for a cluster's structures on the learned potential PET-MAD-S v1.6.0, 2 runs (109 to 110 atoms): 207 to 838 s each on 8 vCPUs (AMD EPYC, Intel Xeon).", "search for a cluster's structures on the learned potential PET-OMat-S v1.0.0, 2 runs (109 to 110 atoms): 217 to 1,399 s each on 8 vCPUs (AMD EPYC).", "PBEsol points of a first look at a cluster, in the DFT code, 9 runs (109 to 110 atoms): 121 to 608 s each on 16 vCPUs (AMD EPYC, Intel Xeon).", "PBEsol points of a first look at a cluster (first steps chosen on PET-MAD-S v1.6.0, corrected to them), in the DFT code, 3 runs (109 to 110 atoms): 160 to 300 s each on 16 vCPUs (AMD EPYC, Intel Xeon).", "PBEsol points of a first look at a cluster (first steps chosen on PET-OMat-S v1.0.0, corrected to them), in the DFT code, 6 runs (109 to 110 atoms): 205 to 1,001 s each on 16 vCPUs (AMD EPYC, Intel Xeon).", "PBEsol points that relax a cluster, in the DFT code, 4 runs (109 to 110 atoms): 176 to 743 s each on 16 vCPUs (AMD EPYC).", "PBEsol points that relax a cluster (first steps chosen on PET-OMat-S v1.0.0, corrected to them), in the DFT code, 2 runs (110 atoms): 183 to 436 s each on 16 vCPUs (AMD EPYC).", "PBEsol points that relax a cluster, with the search for lower states, in the DFT code, 4 runs (109 to 110 atoms): 644 to 1,636 s each on 32 vCPUs (AMD EPYC, Intel Xeon).", "r²SCAN+rVV10 points that relax a cluster, with the search for lower states, in the DFT code, 3 runs (109 to 110 atoms): 832 to 1,717 s each on 32 vCPUs (AMD EPYC).", "RPBE points that relax a cluster, with the search for lower states, in the DFT code, 3 runs (109 to 110 atoms): 539 to 1,313 s each on 32 vCPUs (AMD EPYC).", "PBEsol single points of a cluster lifted off its slab, with the search for lower states, in the DFT code, 2 runs (2 atoms): 42 to 51 s each on 8 vCPUs (AMD EPYC, Intel Xeon).", "r²SCAN+rVV10 relaxation of a clean slab (108 atoms): 725 s on 16 vCPUs (AMD EPYC).", "PBEsol relaxation of a clean slab, 2 runs (108 atoms): 105 to 591 s each on 16 vCPUs (AMD EPYC).", "test of whether clusters break a slab's bonds, on the learned potential PET-MAD-S v1.6.0 (112 atoms): 443 s on 4 vCPUs (AMD EPYC).", "test of whether clusters break a slab's bonds, on the learned potential PET-OMat-S v1.0.0 (112 atoms): 360 s on 4 vCPUs (AMD EPYC).", "drawing of a cluster's random starts, 14 runs (109 to 114 atoms): 2 to 4 s each on 4 vCPUs (AMD EPYC).", "PBEsol points that relax a cluster (first steps chosen on PET-MAD-S v1.6.0, corrected to them), in the DFT code (109 atoms): 288 s on 16 vCPUs (AMD EPYC).", "PBEsol points that relax a cluster, with the search for lower states (first steps chosen on PET-OMat-S v1.0.0, corrected to them), in the DFT code (109 atoms): 469 s on 32 vCPUs (AMD EPYC).", "RPBE relaxation of a clean slab, 2 runs (108 atoms): 111 to 871 s each on 16 vCPUs (AMD EPYC, Intel Xeon).", "PBEsol single point of a clean slab, with the search for lower states, in the DFT code (108 atoms): 368 s on 16 vCPUs (AMD EPYC).", "PBEsol states of a free atom in the DFT code (1 atoms): 18 s on 8 vCPUs (AMD EPYC).", "PBEsol relaxation of a bulk metal in the DFT code (1 atoms): 8 s on 8 vCPUs (AMD EPYC).", "r²SCAN+rVV10 single point of a clean slab, with the search for lower states, in the DFT code (108 atoms): 645 s on 16 vCPUs (AMD EPYC).", "r²SCAN+rVV10 states of a free atom in the DFT code (1 atoms): 56 s on 8 vCPUs (AMD EPYC).", "r²SCAN+rVV10 relaxation of a bulk metal in the DFT code (1 atoms): 12 s on 8 vCPUs (AMD EPYC).", "RPBE single point of a clean slab, with the search for lower states, in the DFT code (108 atoms): 355 s on 16 vCPUs (AMD EPYC).", "RPBE states of a free atom in the DFT code (1 atoms): 24 s on 8 vCPUs (AMD EPYC).", "RPBE relaxation of a bulk metal in the DFT code (1 atoms): 8 s on 8 vCPUs (AMD EPYC)."]}